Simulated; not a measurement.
{"subject": "a clean grain boundary", "material": "Si (diamond)", "boundary": "Σ15 (5-12)[11-2] symmetric tilt boundary", "method": "Plane-wave PAW DFT in our DFT code, at 0 K, without vibrations or spin–orbit coupling. The cell is a periodic bicrystal of 124 atoms, with two equivalent boundaries about 16 Å apart. r²SCAN relaxed its atoms (to 0.01 eV/Å, from a shaken start in place of the program's test for saddles) and its third vector, with the other two held at r²SCAN's bulk lattice. The boundary's energy is the bicrystal's excess over the perfect crystal, on the same k-points in the plane. The work of separation is the energy to part one boundary into two faces in the same repeat, so it has no plastic work and no larger reconstruction. The faces are as the cut leaves them, and may keep part of the boundary. r²SCAN relaxed the faces on a coarser mesh, and their energy is on the bicrystal's. The values in HSE06 and PBEsol are single points on r²SCAN's structures, scaled evenly to each method's own bulk volume. The bicrystal's mesh has 6 k-points (4 in HSE06), a Gaussian smearing of 0.01 eV is extrapolated to none, and the smooth cutoff's middle is 450 eV in r²SCAN, 300 eV in HSE06 and 450 eV in PBEsol. The search for lower electronic states was on for these energies.", "search": "Potentials only proposed the structures. 4,203 trials, many with annealing, varied the grains' slide and the boundary's number of atoms, in repeats of up to 2 coincidence cells. Most ran on Tersoff's and Kumagai's potentials for silicon, scaled to this lattice, and the learned potential PET-MAD ranked the best. The first two searches, which were independent, did not end on the same energy. r²SCAN relaxed 4 candidates, and this is the lowest that ended soundly, or the simplest within 0.003 J/m² plus 0.7% of it. The cut is the weakest that the potential found among 88 flat and wavy ones, with the two weakest compared in r²SCAN.", "lab_check": "Our energies of semiconductors' boundaries have no lab check, as we found no usable measurement in Si or Ge.", "our_tests": "These are of samples from all our crystals. Of 62 boundaries searched again, about three times as long and from other seeds, 4 fell by 3 to 5% in energy and no other by over 1%. In 30, grains 1.7 times as thick changed the energy by 1.3% on average (at most 6.5%), and the excess volume by 0.03 Å (10% of its mean). Relaxing 13 again, with no symmetry and the program's own tolerances and test for saddles, left 12 within 0.5%, while one grain of the other transformed. On six, VASP's r²SCAN was within 3% of our DFT code's in the work of separation, and in the energy within 4%, or 0.003 J/m² for a twin of 0.02.", "doubts": ["Its work of separation is an upper bound, as a larger repeat or a further search may find a weaker cut.", "Some of these results are doubtful; see the notes after them."], "geometry": {"relation": "The upper grain is the lower one turned by 180° about the boundary's normal.", "disorientation_deg": 48.2, "lower_grain's_directions": {"x": "[11-2]", "y": "[021]"}, "r²SCAN_lattice_constants_A": [5.444, 5.444, 5.444], "in_series": ["symmetric tilt about [11-2], at 78.5° (the tilt angle, which is 0° on (1-10))"]}, "boundary_energy_J_m2": {"r²SCAN": 0.812, "HSE06": 0.808, "PBEsol": 0.698}, "work_of_separation_J_m2": {"r²SCAN": 2.32, "HSE06": 2.34, "PBEsol": 2.21}, "agreement": "The methods agree on the sign of the boundary's energy, and span 14% of r²SCAN's value. The methods agree on the sign of the work of separation, and span 6% of r²SCAN's value.", "r²SCAN_plain_faces": {"about": "r²SCAN relaxed the perfect crystal's slab, 14 Å thick or more and in its smallest repeat, at the flat cut on this plane that the potential found weakest. Where the grains' planes differ, it's the mean of their two slabs. The work to those faces is the work of that cleaving less the boundary's energy.", "work_of_cleaving_the_perfect_crystal_J_m2": 3.2, "work_of_separation_to_those_faces_J_m2": 2.39}, "r²SCAN_form": {"about": "A bond joins atoms within 2.95 Å. An atom is disturbed if its nearest shells, of twelve or more atoms, lie, as a root mean square, over a tenth of the shortest bond from their places in either grain. A hole's radius is the distance from its middle to the nearest nucleus. Counts are for one boundary.", "excess_volume_A3_per_A2": 0.2, "repeat_in_coincidence_cells": 1, "repeat's_area_A2": 81.2, "the_boundary's_plane_is": "no mirror or glide plane", "disturbed_atoms_per_nm2": 40.7, "net_bonds_missing_per_nm2": 0.0, "bonds_cut_in_separation_per_nm2": 9.9, "shortest_distances_A": {"bicrystal": {"Si–Si": 2.27}, "bulk": {"Si–Si": 2.36}}, "roomiest_hole's_radius_A": {"bicrystal": 2.79, "bulk": 2.36}}, "r²SCAN_sites": {"about": "The 12 most disturbed of the boundary's unlike sites, and then the bulk's.", "columns": ["element", "height_over_the_boundary_A", "in_each_repeat", "bonds", "shortest_bond_A", "mean_bond_A", "voronoi_volume_A3"], "rows": [["Si", 1.01, 1, 4, 2.34, 2.37, 21.7], ["Si", -1.13, 1, 4, 2.42, 2.44, 22.8], ["Si", -1.06, 1, 4, 2.34, 2.37, 21.5], ["Si", -0.76, 1, 4, 2.27, 2.35, 19.8], ["Si", 0.95, 1, 4, 2.3, 2.35, 21.1], ["Si", -0.07, 1, 4, 2.34, 2.38, 20.8], ["Si", 1.24, 1, 4, 2.35, 2.39, 23.1], ["Si", 1.19, 1, 4, 2.29, 2.32, 19.8], ["Si", 0.23, 1, 4, 2.35, 2.37, 21.1], ["Si", -1.1, 1, 4, 2.32, 2.33, 20.6], ["Si", -1.21, 1, 4, 2.35, 2.39, 22.1], ["Si", 0.99, 1, 4, 2.37, 2.41, 23.0], ["Si", "bulk", null, 4, 2.36, 2.36, 20.2]]}, "band_edges_eV": {"about": "The bicrystal's levels are of its sampled k-points alone, which can miss their extremes by tenths of an eV, and a level within about 0.05 eV of an edge can't be told from it. The grains' edges are the perfect crystal's, aligned by the potentials at the atoms in their middles, and where the grains differ, the edge nearer to midgap is taken, and their offset alone narrows the cell's gap. A level beyond its edge, or a gap wider than the crystal's, comes from that sampling or the thin grains, and means only that no level was found in the gap there.", "r²SCAN": {"gap": 1.06, "the_perfect_crystal's_gap": 0.8, "highest_filled_level_over_the_valence_edge": -0.09, "lowest_empty_level_over_the_conduction_edge": 0.17}, "HSE06": {"gap": 1.39, "the_perfect_crystal's_gap": 1.14, "highest_filled_level_over_the_valence_edge": -0.09, "lowest_empty_level_over_the_conduction_edge": 0.17}, "PBEsol": {"gap": 0.77, "the_perfect_crystal's_gap": 0.5, "highest_filled_level_over_the_valence_edge": -0.1, "lowest_empty_level_over_the_conduction_edge": 0.17}}, "r²SCAN_other_forms": [{"repeat_in_coincidence_cells": 1, "boundary_energy_J_m2": 0.848, "excess_volume_A3_per_A2": 0.17}, {"repeat_in_coincidence_cells": 2, "boundary_energy_J_m2": 0.855, "excess_volume_A3_per_A2": 0.14}], "r²SCAN_structure": {"about": "The relaxed bicrystal, in Cartesian Å. One boundary lies at z = 15.61, and the other at about 0.", "cell": [[6.668, 0.0, 0.0], [0.0, 12.174, 0.0], [0.0, 0.0, 31.216]], "atoms": ["Si 1.52 4.95 0.23", "Si 4.74 8.36 0.95", "Si 2.68 3.03 0.99", "Si 4.06 10.68 1.01", "Si 0.41 8.40 1.19", "Si 6.08 11.90 1.24", "Si 4.84 3.64 1.78", "Si 1.52 6.54 2.00", "Si 0.61 10.30 2.46", "Si 6.00 1.71 2.61", "Si 3.67 7.20 2.62", "Si 2.79 10.78 2.97", "Si 1.58 2.32 3.06", "Si 4.86 5.34 3.41", "Si 0.42 5.90 3.94", "Si 3.79 9.00 4.10", "Si 2.73 0.57 4.22", "Si 6.06 9.61 4.38", "Si 4.96 1.13 4.70", "Si 1.56 4.04 4.78", "Si 3.76 4.70 5.36", "Si 0.47 7.77 5.40", "Si 6.03 11.48 5.79", "Si 2.66 8.38 6.01", "Si 1.60 12.11 6.23", "Si 4.93 2.89 6.29", "Si 0.47 3.49 6.81", "Si 3.80 6.52 6.88", "Si 2.66 10.31 7.33", "Si 6.01 7.17 7.39", "Si 4.91 10.85 7.78", "Si 1.59 1.67 7.81", "Si 3.82 2.28 8.29", "Si 0.48 5.32 8.33", "Si 2.70 5.91 8.84", "Si 5.99 9.04 8.84", "Si 4.91 0.46 9.30", "Si 1.54 9.70 9.30", "Si 0.47 1.05 9.80", "Si 3.85 4.09 9.81", "Si 2.69 7.85 10.17", "Si 6.05 4.74 10.36", "Si 4.86 8.43 10.85", "Si 1.52 11.43 10.91", "Si 3.78 12.02 11.28", "Si 0.52 2.87 11.28", "Si 2.74 3.46 11.79", "Si 6.03 6.63 11.83", "Si 1.61 7.31 12.13", "Si 4.78 10.21 12.43", "Si 3.90 1.63 12.78", "Si 0.33 10.77 12.89", "Si 2.73 5.47 13.01", "Si 6.14 2.19 13.28", "Si 4.83 6.01 13.79", "Si 1.56 8.98 13.79", "Si 0.54 0.38 14.40", "Si 3.49 10.26 14.48", "Si 6.04 4.15 14.51", "Si 2.90 0.46 14.55", "Si 1.41 5.28 14.85", "Si 0.79 7.55 15.53", "Si 5.15 7.23 15.84", "Si 1.93 3.82 16.55", "Si 3.99 9.15 16.60", "Si 2.61 1.49 16.62", "Si 6.25 3.77 16.80", "Si 0.59 0.27 16.85", "Si 1.83 8.53 17.38", "Si 5.15 5.64 17.61", "Si 6.06 1.88 18.07", "Si 0.67 10.46 18.22", "Si 2.99 4.97 18.23", "Si 3.88 1.39 18.58", "Si 5.09 9.86 18.67", "Si 1.81 6.84 19.02", "Si 6.25 6.28 19.55", "Si 2.88 3.18 19.70", "Si 3.94 11.60 19.83", "Si 0.61 2.57 19.99", "Si 1.71 11.04 20.31", "Si 5.10 8.13 20.39", "Si 2.91 7.47 20.97", "Si 6.20 4.41 21.01", "Si 0.64 0.69 21.40", "Si 4.01 3.79 21.62", "Si 5.07 0.06 21.84", "Si 1.74 9.28 21.90", "Si 6.20 8.69 22.42", "Si 2.87 5.66 22.48", "Si 4.01 1.86 22.94", "Si 0.66 5.01 22.99", "Si 1.76 1.32 23.39", "Si 5.08 10.50 23.42", "Si 2.85 9.89 23.90", "Si 6.19 6.85 23.94", "Si 3.97 6.26 24.45", "Si 0.67 3.13 24.45", "Si 1.76 11.72 24.91", "Si 5.12 2.47 24.91", "Si 6.20 11.12 25.41", "Si 2.82 8.09 25.42", "Si 3.98 4.32 25.78", "Si 0.62 7.44 25.97", "Si 1.81 3.74 26.46", "Si 5.15 0.75 26.51", "Si 2.89 0.16 26.89", "Si 6.15 9.31 26.89", "Si 3.93 8.71 27.40", "Si 0.64 5.54 27.44", "Si 5.06 4.87 27.73", "Si 1.88 1.96 28.03", "Si 2.77 10.54 28.39", "Si 6.34 1.41 28.50", "Si 3.94 6.70 28.61", "Si 0.53 9.98 28.88", "Si 1.84 6.16 29.40", "Si 5.11 3.19 29.40", "Si 6.13 11.80 30.01", "Si 3.17 1.91 30.09", "Si 0.63 8.02 30.12", "Si 3.77 11.71 30.15", "Si 5.26 6.89 30.46", "Si 5.88 4.62 31.14"]}, "notes_on_the_results": {"doubts": ["The grains are distorted even in their middles (an atom's neighbours lie up to 0.14 Å from their places), so the two boundaries interact. ", "Its other forms may differ from it only in their grains' thickness."]}, "run_times": ["search for the boundary's low forms, on Tersoff's potential for silicon (in LAMMPS) and the learned potential PET-MAD, 2 runs: 1,407 to 1,678 s each on 16 vCPUs (AMD EPYC, Intel Xeon).", "search for the boundary's low forms, on Kumagai's potential for silicon (in LAMMPS) and the learned potential PET-MAD, 2 runs: 1,393 to 1,656 s each on 16 vCPUs (AMD EPYC, Intel Xeon).", "r²SCAN relaxation of the bulk, in our DFT code (2 atoms): 4 s on 16 vCPUs (AMD EPYC).", "r²SCAN relaxation of one form of the boundary, with single points of it and of the perfect crystal, in our DFT code, 3 runs (124 atoms): 94 to 205 s each on 16 vCPUs (AMD EPYC, Intel Xeon).", "r²SCAN relaxation of one form of the boundary, with single points of it and of the perfect crystal, in our DFT code (244 atoms): 193 s on 32 vCPUs (AMD EPYC 9755).", "r²SCAN single points of the bicrystal and the perfect crystal, in our DFT code, 2 runs (124 atoms): 89 to 266 s each on 16 vCPUs (AMD EPYC, Intel Xeon).", "search for the weakest cut, on the learned potential PET-MAD (124 atoms): 125 s on 16 vCPUs (AMD EPYC).", "r²SCAN relaxation and single point of the cleaved cell, in our DFT code, 3 runs (58 to 124 atoms): 66 to 1,631 s each on 16 vCPUs (AMD EPYC, AMD EPYC 9755).", "HSE06 relaxation of the bulk, in our DFT code (2 atoms): 17 s on 16 vCPUs (AMD EPYC).", "HSE06 single points of the bicrystal and the perfect crystal, in our DFT code (124 atoms): 27 s on one H100.", "HSE06 single point of the cleaved cell, in our DFT code (124 atoms): 22 s on one H100.", "PBEsol relaxation of the bulk, in our DFT code (2 atoms): 4 s on 16 vCPUs (AMD EPYC).", "PBEsol single points of the bicrystal and the perfect crystal, in our DFT code (124 atoms): 81 s on 16 vCPUs (AMD EPYC).", "PBEsol single point of the cleaved cell, in our DFT code (124 atoms): 93 s on 16 vCPUs (AMD EPYC).", "r²SCAN single points of the bicrystal and the perfect crystal, in our DFT code (244 atoms): 252 s on 32 vCPUs (AMD EPYC 9755).", "search for the perfect crystal's weakest flat cut, on the learned potential PET-MAD (58 atoms): 53 s on 8 vCPUs (AMD EPYC)."]}